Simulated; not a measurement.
{"material": "Fd-3m Ge(110) on P6₃/mmc LiO(10-10)", "family": "junctions of semiconductors and insulators", "design": {"substrate": "LiO", "film": "Ge", "fit": 1}, "method": "One abrupt interface between two stoichiometric slabs in vacuum, at 0 K, with the film strained to the substrate. Indices are on the axes of each space group's standard setting. Each crystal was relaxed beforehand in r²SCAN+rVV10 in VASP. The learned potential PET-MAD ranked its faces and endings, and with D3 chose the arrangement, and but for magnetic metals and some other magnets set the film's thinning and inner displacements and each slab's far face, which DFT holds as they are. r²SCAN+rVV10 in our DFT code (PAW, 480 eV, dipole correction) relaxed up to 6 Å on each side of the interface, and the same atoms of each slab alone, for up to three pairs of endings. The values are those of the pair with the highest work of separation less the cost of its two cuts, which is the potential's less what the bare slabs gain in DFT. Band edges are those of the unstrained bulk crystals in HSE06, plus any spin–orbit shift from r²SCAN in VASP, lined up by the atoms' potentials in each slab's middle, and followed to the interface along any field there.", "check_against_measurements": {"summary": "The valence offsets were compared with published measurements on 103 pairs, whatever face was measured, and the conduction offsets on 40, many of them derived from measured gaps. They were 0.91 and 0.93 eV off (root mean square). Half of the valence offsets were within 0.38 eV, but 19 missed by over 1 eV, and the worst by 3.9 eV. Sorted afterwards, those with a face that is said to be made neutral by a partly filled plane, or with a warning of a field, did no better than predicting no change, and those with a gap of over 6 eV were about 1.2 eV off. The work and the dipole are unchecked. About a fifth of the library was added after this comparison: most of its magnets, ordered alloys and semimetals, every crystal of over 24 atoms, and those with Pr, Nd or a noble gas.", "properties": {"valence offset": {"bar": "missed, with a mean error in a change of 0.92 eV, against a bar of 0.35 and 1.76 for predicting no change", "least_change_taken_as_resolved": "0.95 eV"}, "conduction offset": {"bar": "missed, with a mean error in a change of 0.70 eV, against a bar of 0.35 and 1.42 for predicting no change", "least_change_taken_as_resolved": "0.95 eV"}}}, "known_limit": "Our DFT code often warns that a k-mesh, which is shifted off Γ, lacks the crystal's symmetry. For 107 bulk crystals with that warning, the HSE06 gaps were within 0.1 eV of VASP's. Its effect on the slabs is untested.", "warnings": ["Nothing tests how far the two crystals would react in time, or whether this interface could be grown. Other faces, endings or oxygen contents can give very different values."], "substrate": {"formula": "LiO", "space_group": "P6_3/mmc", "lattice_lengths_A": [3.1, 3.1, 7.562], "face": "(10-10)", "cells_in_the_ending": 1, "outer_planes_before_relaxing": "Li, O₂ at 0.9 Å, Li₂ at 1.8 Å, LiO₂ at 2.7 Å", "on_the_relaxed_bare_face": "each element's outermost atom lies at a depth of 0.0 Å for Li and 0.7 Å for O", "hse06_gap_eV": 4.36, "r2scan_rvv10_gap_without_spin_orbit_coupling_eV": 2.72, "spin_orbit_coupling_included": false, "bare_ionisation_energy_eV": 4.74, "bare_electron_affinity_eV": 0.38}, "film": {"formula": "Ge", "space_group": "Fd-3m", "lattice_lengths_A": [5.658, 5.658, 5.658], "face": "(110)", "cells_in_the_ending": 1, "outer_planes_before_relaxing": "Ge₂, Ge₂ at 2.0 Å", "note": "The lattice lengths are the unstrained crystal's, and the bare levels the strained film's.", "hse06_gap_eV": 0.67, "r2scan_rvv10_gap_without_spin_orbit_coupling_eV": 0.44, "spin_orbit_coupling_included": true, "bare_ionisation_energy_eV": 4.7, "bare_electron_affinity_eV": 4.03}, "fit": "4 cells of Ge(110) on 4 of LiO(10-10), with [1-10] along [1-21-3], in 93.8 Å² and 288 atoms; the film is strained by +4.6% and −0.9% in the plane and −0.8% along its normal", "values": {"valence_offset_eV": 1.8, "conduction_offset_eV": -1.89, "work_of_separation_J_per_m2": 0.27, "shortest_distance_across_A": 2.0, "interface_dipole_eV": 1.77, "alignment": "straddling (type I), with the lower conduction edge in Ge and the higher valence edge in Ge"}, "standard_errors": {}, "definitions": {"valence_offset_eV": "The film's valence edge less the substrate's.", "conduction_offset_eV": "The film's conduction edge less the substrate's.", "work_of_separation_J_per_m2": "The energy to part the interface into two relaxed slabs, with the film still strained.", "shortest_distance_across_A": "The shortest distance between an atom of the substrate and one of the film.", "interface_dipole_eV": "How far joining raises the film's levels against the substrate's, from where a common vacuum level puts them."}, "search": ["the learned potential PET-MAD, with D3's dispersion, relaxed 32 placings, and has a work of separation of 0.33 J/m² for this one", "LiO ends, before relaxing and in one cell of its face, in Li, O₂ at 0.9 Å, Li₂ at 1.8 Å, LiO₂ at 2.7 Å", "Ge ends, before relaxing and in one cell of its face, in Ge₂, Ge₂ at 2.0 Å", "the far face of Ge, away from the interface, is capped with hydrogen, which the count of atoms includes"], "other_endings": [], "bonding": "shortest distance across 2.00 Å (Ge–O, the film's atom first); contacts within 1.17 times their covalent radii and 0.7 Å of both atoms' shortest: Ge–O 1.1 per nm² at 2.00 Å, Ge–Li 2.1 per nm² at 2.48–2.56 Å", "structure": {"cell_A": [[3.1, 7.562, 0.0], [-9.301, 7.562, 0.0], [0.0, 0.0, 53.76]], "symbols": "Li O O Li Li Li O O Li O O Li Li Li O O Li O O Li Li Li O O Li O O Li Li Li O O Li O O Li Li Li O O Li O O Li Li O O Li Li O O Li Li Li O O Li O O Li Li Li O O Li O O Li Li Li O O Li O O Li Li Li O O Li O O Li Li Li O O Li O O Li Li O O Li Li O O Li Li Li O O Li O O Li Li Li O O Li O O Li Li Li O O Li O O Li Li Li O O Li O O Li Li Li O O Li O O Li Li O O Li Li O O Li Li Li O O Li O O Li Li Li O O Li O O Li Li Li O O Li O O Li Li Li O O Li O O Li Li Li O O Li O O Li Li O O Li Ge Ge Ge Ge Ge Ge Ge Ge Ge Ge Ge Ge Ge Ge Ge Ge Ge Ge Ge Ge Ge Ge H H Ge Ge Ge Ge Ge Ge Ge Ge Ge Ge Ge Ge Ge Ge Ge Ge Ge Ge Ge Ge Ge Ge H H Ge Ge Ge Ge Ge Ge Ge Ge Ge Ge Ge Ge Ge Ge Ge Ge Ge Ge Ge Ge Ge Ge H H Ge Ge Ge Ge Ge Ge Ge Ge Ge Ge Ge Ge Ge Ge Ge Ge Ge Ge Ge Ge Ge Ge H H", "substrate_atoms": 192, "positions_from_the_learned_potential_A": [[-4.64, 13.23, 7.06], [-6.19, 12.46, 7.78], [-6.19, 14.0, 7.77], [-4.65, 7.6, 8.75], [-4.66, 11.3, 8.75], [-6.2, 5.67, 9.56], [-3.1, 10.21, 9.49], [-3.1, 8.69, 9.5], [-4.65, 9.45, 10.39], [-4.65, 12.47, 10.44], [-7.75, 6.43, 10.43], [-3.1, 7.59, 11.32], [-3.1, 11.32, 11.32], [-4.65, 13.23, 12.21], [-4.65, 10.22, 12.21], [-4.65, 8.68, 12.21], [-6.2, 9.45, 13.1], [-6.2, 12.46, 13.1], [-6.2, 14.0, 13.1], [-4.65, 7.56, 14.0], [-4.65, 11.34, 14.0], [-6.2, 5.67, 14.89], [-3.1, 10.22, 14.89], [-3.1, 8.68, 14.89], [-4.65, 9.45, 15.79], [-4.65, 12.46, 15.79], [-7.75, 6.44, 15.79], [-3.1, 7.56, 16.68], [-3.1, 11.34, 16.68], [-4.65, 13.23, 17.58], [-4.65, 10.22, 17.58], [-4.65, 8.68, 17.58], [-6.2, 9.45, 18.45], [-6.2, 12.47, 18.47], [-6.2, 14.0, 18.47], [-4.66, 7.54, 19.37], [-4.65, 11.37, 19.37], [-6.2, 5.68, 20.29], [-3.09, 10.22, 20.25], [-3.09, 8.69, 20.22], [-4.66, 9.46, 21.09], [-4.65, 12.48, 21.18], [-7.75, 6.43, 21.18], [-6.21, 7.52, 21.99], [-6.2, 11.37, 21.98], [-4.67, 10.22, 22.87], [-4.68, 8.69, 22.81], [-6.2, 9.46, 23.72], [-4.64, 5.67, 7.06], [-3.09, 12.46, 7.78], [-6.19, 6.44, 7.77], [-1.55, 7.6, 8.75], [-1.56, 11.3, 8.75], [-3.1, 5.67, 9.56], [-3.1, 2.65, 9.49], [0.0, 8.69, 9.5], [-1.55, 9.45, 10.39], [-4.65, 4.91, 10.44], [-4.65, 6.43, 10.43], [0.0, 7.59, 11.32], [-3.1, 3.76, 11.32], [-4.65, 5.67, 12.21], [-1.55, 10.22, 12.21], [-1.55, 8.68, 12.21], [-3.1, 9.45, 13.1], [-3.1, 12.46, 13.1], [-6.2, 6.44, 13.1], [-1.55, 7.56, 14.0], [-1.55, 11.34, 14.0], [-3.1, 5.67, 14.89], [-3.1, 2.66, 14.89], [-0.0, 8.68, 14.89], [-1.55, 9.45, 15.79], [-4.65, 4.9, 15.79], [-4.65, 6.44, 15.79], [-0.0, 7.56, 16.68], [-3.1, 3.78, 16.68], [-4.65, 5.67, 17.58], [-1.55, 10.22, 17.58], [-1.55, 8.68, 17.58], [-3.1, 9.45, 18.46], [-3.1, 12.47, 18.47], [-6.2, 6.43, 18.47], [-1.56, 7.55, 19.37], [-4.66, 3.81, 19.38], [-3.1, 5.67, 20.29], [-3.11, 2.66, 20.25], [0.0, 8.7, 20.23], [-1.55, 9.46, 21.12], [-4.65, 4.91, 21.18], [-4.65, 6.43, 21.18], [-3.12, 7.49, 21.94], [-3.13, 11.46, 22.02], [-1.52, 10.26, 23.0], [-1.51, 8.73, 22.86], [-3.12, 9.42, 23.56], [1.56, 5.67, 7.06], [0.01, 4.9, 7.78], [0.01, 6.44, 7.77], [-7.75, 7.6, 8.75], [-7.76, 11.3, 8.75], [-6.2, 13.23, 9.56], [-6.2, 10.21, 9.49], [-6.2, 8.69, 9.5], [-7.75, 9.45, 10.39], [1.55, 4.91, 10.44], [1.55, 6.43, 10.43], [-6.2, 7.59, 11.32], [-6.2, 11.32, 11.32], [1.55, 5.67, 12.21], [-7.75, 10.22, 12.21], [-7.75, 8.68, 12.21], [0.0, 1.89, 13.1], [0.0, 4.9, 13.1], [0.0, 6.44, 13.1], [-7.75, 7.56, 14.0], [1.55, 3.78, 14.0], [-6.2, 13.23, 14.89], [-6.2, 10.22, 14.89], [-6.2, 8.68, 14.89], [-7.75, 9.45, 15.79], [1.55, 4.9, 15.79], [1.55, 6.44, 15.79], [-6.2, 7.56, 16.68], [-6.2, 11.34, 16.68], [1.55, 5.67, 17.58], [-7.75, 10.22, 17.58], [-7.75, 8.68, 17.58], [-0.0, 1.89, 18.45], [0.0, 4.91, 18.47], [0.0, 6.44, 18.47], [-7.75, 7.54, 19.37], [1.55, 3.81, 19.37], [-6.2, 13.23, 20.29], [-6.2, 10.22, 20.21], [-6.21, 8.69, 20.21], [-7.74, 9.44, 21.08], [1.55, 4.92, 21.18], [1.55, 6.43, 21.19], [-6.19, 15.05, 21.97], [0.02, 3.84, 21.95], [-7.73, 10.2, 22.81], [-7.75, 8.68, 22.88], [0.01, 1.93, 23.58], [-1.54, 5.67, 7.06], [-3.09, 4.9, 7.78], [-3.09, 6.44, 7.77], [1.55, 7.6, 8.75], [-1.56, 3.74, 8.75], [0.0, 5.67, 9.56], [-0.0, 2.65, 9.49], [0.0, 1.13, 9.5], [-1.55, 1.89, 10.39], [-1.55, 4.91, 10.44], [-1.55, 6.43, 10.43], [0.0, 0.03, 11.32], [-0.0, 3.76, 11.32], [-1.55, 5.67, 12.21], [-1.55, 2.66, 12.21], [1.55, 8.68, 12.21], [0.0, 9.45, 13.1], [-3.1, 4.9, 13.1], [-3.1, 6.44, 13.1], [1.55, 7.56, 14.0], [-1.55, 3.78, 14.0], [-0.0, 5.67, 14.89], [-0.0, 2.66, 14.89], [-0.0, 1.12, 14.89], [-1.55, 1.89, 15.79], [-1.55, 4.9, 15.79], [-1.55, 6.44, 15.79], [3.1, 7.56, 16.68], [-0.0, 3.78, 16.68], [-1.55, 5.67, 17.58], [-1.55, 2.66, 17.58], [1.55, 8.68, 17.58], [-0.0, 9.46, 18.46], [-3.1, 4.91, 18.47], [-3.1, 6.43, 18.47], [1.55, 7.55, 19.37], [-1.55, 3.81, 19.38], [-0.0, 5.69, 20.3], [-0.01, 2.66, 20.22], [-0.01, 1.13, 20.23], [-1.55, 1.89, 21.11], [-1.55, 4.92, 21.2], [-1.55, 6.44, 21.19], [0.0, 7.55, 21.96], [-3.11, 3.82, 21.99], [-1.57, 2.65, 22.88], [1.54, 8.68, 22.9], [0.02, 9.43, 23.76], [-1.77, 10.83, 45.43], [-5.36, 5.66, 45.43], [-6.78, 6.1, 43.49], [-5.78, 12.27, 43.49], [-1.74, 10.83, 41.5], [-5.39, 5.66, 41.5], [-6.78, 6.1, 39.52], [-3.45, 2.82, 39.52], [-1.74, 10.83, 37.53], [-5.39, 5.66, 37.53], [-6.78, 6.1, 35.55], [-5.78, 12.28, 35.55], [-1.74, 10.83, 33.56], [-5.39, 5.66, 33.56], [-6.78, 6.1, 31.58], [-3.45, 2.82, 31.58], [-1.7, 10.82, 29.56], [-5.38, 5.64, 29.58], [-6.68, 5.97, 27.5], [-5.83, 12.37, 27.49], [-1.99, 11.01, 25.78], [-5.63, 5.81, 25.23], [-0.97, 10.47, 46.7], [-6.16, 6.01, 46.7], [-3.32, 7.05, 45.43], [-3.81, 9.44, 45.43], [-5.23, 9.88, 43.49], [-7.33, 8.49, 43.49], [-3.29, 7.05, 41.5], [-3.84, 9.44, 41.5], [-5.23, 9.88, 39.52], [-1.9, 6.6, 39.52], [-3.29, 7.05, 37.53], [-3.84, 9.44, 37.53], [-5.23, 9.88, 35.55], [-7.33, 8.49, 35.55], [-3.29, 7.05, 33.56], [-3.84, 9.44, 33.56], [-5.23, 9.88, 31.58], [-1.9, 6.6, 31.58], [-3.29, 7.05, 29.58], [-3.83, 9.45, 29.61], [-5.28, 9.96, 27.68], [-7.21, 8.38, 27.71], [-3.23, 6.88, 25.35], [-3.6, 9.19, 26.12], [-2.52, 6.69, 46.7], [-4.61, 9.8, 46.7], [2.1, 5.16, 45.43], [1.61, 7.55, 45.43], [0.2, 7.99, 43.49], [-1.9, 6.6, 43.49], [-7.16, 12.72, 41.5], [1.58, 7.55, 41.5], [0.2, 7.99, 39.52], [-5.78, 12.28, 39.52], [-7.17, 12.72, 37.53], [1.59, 7.55, 37.53], [0.2, 7.99, 35.55], [-1.9, 6.6, 35.55], [-7.17, 12.72, 33.56], [1.59, 7.55, 33.56], [0.2, 7.99, 31.58], [-5.78, 12.28, 31.58], [-7.16, 12.73, 29.56], [1.56, 7.56, 29.57], [0.15, 7.98, 27.55], [-2.0, 6.67, 27.51], [-6.91, 12.59, 25.2], [1.74, 7.38, 25.77], [-6.4, 12.36, 46.7], [0.81, 7.91, 46.7], [0.55, 1.38, 45.43], [0.06, 3.77, 45.43], [-1.35, 4.21, 43.49], [-3.45, 2.82, 43.49], [-8.71, 8.94, 41.5], [0.03, 3.77, 41.5], [-1.35, 4.21, 39.52], [-7.33, 8.49, 39.52], [-8.72, 8.94, 37.53], [0.04, 3.77, 37.53], [-1.35, 4.21, 35.55], [-3.45, 2.82, 35.55], [-8.72, 8.94, 33.56], [0.04, 3.77, 33.56], [-1.35, 4.21, 31.58], [-7.33, 8.49, 31.58], [-8.72, 8.92, 29.59], [0.03, 3.77, 29.57], [-1.36, 4.27, 27.58], [-3.43, 2.84, 27.52], [0.42, 1.43, 26.11], [0.23, 3.81, 25.78], [-7.95, 8.58, 46.7], [-0.74, 4.12, 46.7]], "relaxed_positions_A": [[-4.64, 13.23, 7.06], [-6.19, 12.46, 7.78], [-6.19, 14.0, 7.77], [-4.65, 7.6, 8.75], [-4.66, 11.3, 8.75], [-6.2, 5.67, 9.56], [-3.1, 10.21, 9.49], [-3.1, 8.69, 9.5], [-4.65, 9.45, 10.39], [-4.65, 12.47, 10.44], [-7.75, 6.43, 10.43], [-3.1, 7.59, 11.32], [-3.1, 11.32, 11.32], [-4.65, 13.23, 12.21], [-4.65, 10.22, 12.21], [-4.65, 8.68, 12.21], [-6.2, 9.45, 13.1], [-6.2, 12.46, 13.1], [-6.2, 14.0, 13.1], [-4.65, 7.56, 14.0], [-4.65, 11.34, 14.0], [-6.2, 5.67, 14.89], [-3.1, 10.22, 14.89], [-3.1, 8.68, 14.89], [-4.65, 9.45, 15.79], [-4.65, 12.46, 15.79], [-7.75, 6.44, 15.79], [-3.1, 7.56, 16.68], [-3.1, 11.34, 16.68], [-4.65, 13.23, 17.58], [-4.65, 10.22, 17.58], [-4.65, 8.68, 17.58], [-6.2, 9.46, 18.44], [-6.2, 12.47, 18.47], [-6.2, 14.0, 18.47], [-4.67, 7.54, 19.35], [-4.66, 11.37, 19.37], [-6.21, 5.66, 20.27], [-3.07, 10.21, 20.32], [-3.06, 8.68, 20.28], [-4.66, 9.46, 21.11], [-4.66, 12.47, 21.18], [-7.75, 6.43, 21.17], [-6.23, 7.51, 21.96], [-6.22, 11.38, 21.98], [-4.66, 10.16, 22.93], [-4.69, 8.62, 22.81], [-6.23, 9.4, 23.73], [-4.64, 5.67, 7.06], [-3.09, 12.46, 7.78], [-6.19, 6.44, 7.77], [-1.55, 7.6, 8.75], [-1.56, 11.3, 8.75], [-3.1, 5.67, 9.56], [-3.1, 2.65, 9.49], [0.0, 8.69, 9.5], [-1.55, 9.45, 10.39], [-4.65, 4.91, 10.44], [-4.65, 6.43, 10.43], [0.0, 7.59, 11.32], [-3.1, 3.76, 11.32], [-4.65, 5.67, 12.21], [-1.55, 10.22, 12.21], [-1.55, 8.68, 12.21], [-3.1, 9.45, 13.1], [-3.1, 12.46, 13.1], [-6.2, 6.44, 13.1], [-1.55, 7.56, 14.0], [-1.55, 11.34, 14.0], [-3.1, 5.67, 14.89], [-3.1, 2.66, 14.89], [0.0, 8.68, 14.89], [-1.55, 9.45, 15.79], [-4.65, 4.9, 15.79], [-4.65, 6.44, 15.79], [0.0, 7.56, 16.68], [-3.1, 3.78, 16.68], [-4.65, 5.67, 17.58], [-1.55, 10.22, 17.58], [-1.55, 8.68, 17.58], [-3.1, 9.45, 18.49], [-3.1, 12.46, 18.47], [-6.2, 6.43, 18.47], [-1.55, 7.55, 19.38], [-4.66, 3.79, 19.4], [-3.1, 5.64, 20.28], [-3.12, 2.67, 20.3], [-0.01, 8.7, 20.28], [-1.53, 9.45, 21.17], [-4.65, 4.86, 21.2], [-4.67, 6.37, 21.18], [-3.23, 7.4, 21.9], [-3.2, 11.55, 22.05], [-1.47, 10.57, 23.73], [-1.43, 9.17, 23.12], [-3.18, 9.29, 23.6], [1.56, 5.67, 7.06], [0.01, 4.9, 7.78], [0.01, 6.44, 7.77], [-7.75, 7.6, 8.75], [-7.76, 11.3, 8.75], [-6.2, 13.23, 9.56], [-6.2, 10.21, 9.49], [-6.2, 8.69, 9.5], [-7.75, 9.45, 10.39], [1.55, 4.91, 10.44], [1.55, 6.43, 10.43], [-6.2, 7.59, 11.32], [-6.2, 11.32, 11.32], [1.55, 5.67, 12.21], [-7.75, 10.22, 12.21], [-7.75, 8.68, 12.21], [0.0, 1.89, 13.1], [0.0, 4.9, 13.1], [0.0, 6.44, 13.1], [-7.75, 7.56, 14.0], [1.55, 3.78, 14.0], [-6.2, 13.23, 14.89], [-6.2, 10.22, 14.89], [-6.2, 8.68, 14.89], [-7.75, 9.45, 15.79], [1.55, 4.9, 15.79], [1.55, 6.44, 15.79], [-6.2, 7.56, 16.68], [-6.2, 11.34, 16.68], [1.55, 5.67, 17.58], [-7.75, 10.22, 17.58], [-7.75, 8.68, 17.58], [0.0, 1.89, 18.45], [-0.0, 4.91, 18.49], [-0.0, 6.44, 18.48], [-7.75, 7.54, 19.35], [1.56, 3.81, 19.36], [-6.2, 13.23, 20.28], [-6.18, 10.21, 20.21], [-6.19, 8.68, 20.19], [-7.73, 9.46, 21.05], [1.55, 4.92, 21.18], [1.57, 6.44, 21.18], [-6.16, 15.06, 21.95], [0.04, 3.85, 21.94], [-7.71, 10.22, 22.81], [-7.72, 8.69, 22.79], [0.05, 1.9, 23.53], [-1.54, 5.67, 7.06], [-3.09, 4.9, 7.78], [-3.09, 6.44, 7.77], [1.55, 7.6, 8.75], [-1.56, 3.74, 8.75], [0.0, 5.67, 9.56], [-0.0, 2.65, 9.49], [0.0, 1.13, 9.5], [-1.55, 1.89, 10.39], [-1.55, 4.91, 10.44], [-1.55, 6.43, 10.43], [0.0, 0.03, 11.32], [-0.0, 3.76, 11.32], [-1.55, 5.67, 12.21], [-1.55, 2.66, 12.21], [1.55, 8.68, 12.21], [0.0, 9.45, 13.1], [-3.1, 4.9, 13.1], [-3.1, 6.44, 13.1], [1.55, 7.56, 14.0], [-1.55, 3.78, 14.0], [0.0, 5.67, 14.89], [0.0, 2.66, 14.89], [0.0, 1.12, 14.89], [-1.55, 1.89, 15.79], [-1.55, 4.9, 15.79], [-1.55, 6.44, 15.79], [3.1, 7.56, 16.68], [0.0, 3.78, 16.68], [-1.55, 5.67, 17.58], [-1.55, 2.66, 17.58], [1.55, 8.68, 17.58], [-0.0, 9.46, 18.48], [-3.1, 4.91, 18.48], [-3.1, 6.43, 18.48], [1.56, 7.55, 19.36], [-1.54, 3.79, 19.36], [-0.0, 5.69, 20.29], [-0.01, 2.67, 20.22], [-0.01, 1.14, 20.23], [-1.55, 1.91, 21.13], [-1.54, 4.97, 21.25], [-1.55, 6.49, 21.22], [0.12, 7.5, 21.96], [-3.02, 3.92, 22.06], [-1.55, 2.66, 22.9], [1.56, 8.68, 22.91], [0.22, 9.46, 23.95], [-1.8, 10.86, 45.4], [-5.39, 5.69, 45.4], [-6.81, 6.13, 43.46], [-5.81, 12.31, 43.46], [-1.77, 10.86, 41.47], [-5.42, 5.69, 41.47], [-6.81, 6.13, 39.49], [-3.48, 2.86, 39.49], [-1.77, 10.86, 37.5], [-5.42, 5.69, 37.5], [-6.81, 6.13, 35.52], [-5.81, 12.31, 35.52], [-1.77, 10.86, 33.53], [-5.42, 5.69, 33.53], [-6.81, 6.13, 31.54], [-3.48, 2.86, 31.54], [-1.73, 10.85, 29.53], [-5.42, 5.66, 29.57], [-6.69, 6.0, 27.5], [-5.75, 12.3, 27.53], [-2.09, 10.89, 25.6], [-5.79, 5.75, 25.2], [-1.0, 10.51, 46.67], [-6.19, 6.05, 46.67], [-3.35, 7.08, 45.4], [-3.84, 9.47, 45.4], [-5.26, 9.92, 43.46], [-7.36, 8.53, 43.46], [-3.32, 7.08, 41.47], [-3.87, 9.47, 41.47], [-5.26, 9.92, 39.49], [-1.93, 6.64, 39.49], [-3.32, 7.08, 37.5], [-3.87, 9.47, 37.5], [-5.26, 9.92, 35.52], [-7.36, 8.53, 35.52], [-3.32, 7.08, 33.53], [-3.87, 9.47, 33.53], [-5.26, 9.92, 31.54], [-1.93, 6.64, 31.54], [-3.35, 7.09, 29.59], [-3.84, 9.48, 29.64], [-5.21, 9.86, 27.66], [-7.21, 8.39, 27.75], [-3.41, 6.67, 25.08], [-3.6, 8.9, 26.1], [-2.55, 6.72, 46.67], [-4.64, 9.83, 46.67], [2.07, 5.19, 45.4], [1.58, 7.58, 45.4], [0.16, 8.03, 43.46], [-1.93, 6.64, 43.46], [-7.19, 12.75, 41.47], [1.55, 7.58, 41.47], [0.17, 8.03, 39.49], [-5.81, 12.31, 39.49], [-7.2, 12.75, 37.5], [1.55, 7.58, 37.5], [0.17, 8.03, 35.52], [-1.93, 6.64, 35.52], [-7.2, 12.75, 33.53], [1.55, 7.58, 33.53], [0.17, 8.03, 31.54], [-5.81, 12.31, 31.54], [-7.17, 12.72, 29.52], [1.55, 7.56, 29.52], [0.07, 8.06, 27.53], [-2.15, 6.9, 27.45], [-6.93, 12.61, 25.27], [1.91, 7.3, 26.15], [-6.43, 12.4, 46.67], [0.78, 7.94, 46.67], [0.52, 1.41, 45.4], [0.03, 3.8, 45.4], [-1.39, 4.24, 43.46], [-3.48, 2.85, 43.46], [-8.74, 8.97, 41.47], [0.0, 3.8, 41.47], [-1.38, 4.24, 39.49], [-7.36, 8.53, 39.49], [-8.75, 8.97, 37.5], [0.0, 3.8, 37.5], [-1.38, 4.24, 35.52], [-3.48, 2.86, 35.52], [-8.75, 8.97, 33.53], [0.0, 3.8, 33.53], [-1.38, 4.24, 31.54], [-7.36, 8.53, 31.54], [-8.76, 8.98, 29.57], [-0.03, 3.84, 29.48], [-1.52, 4.44, 27.45], [-3.51, 2.91, 27.43], [0.64, 1.34, 25.88], [0.46, 3.75, 26.25], [-7.98, 8.62, 46.67], [-0.77, 4.16, 46.67]], "largest_force_eV_per_A": 0.23}, "run_times": ["structure search with the learned potential PET-MAD and D3 (288 atoms): 614 s on 16 vCPUs (AMD EPYC).", "r²SCAN+rVV10 potentials and edges of a bulk crystal in our DFT code, 2 runs (2 to 8 atoms): 3 to 4 s each on 16 vCPUs (AMD EPYC).", "HSE06 band edges of a bulk crystal in our DFT code, 2 runs (2 to 8 atoms): 3 to 4 s each on 16 vCPUs (AMD EPYC).", "r²SCAN+rVV10 relaxation of a slab in our DFT code, 3 runs (96 to 288 atoms): 116 to 1,572 s each on 16 vCPUs (AMD EPYC).", "r²SCAN+rVV10 single point of a slab in our DFT code (288 atoms): 189 s on 60 vCPUs (Intel Xeon).", "r²SCAN+rVV10 single point of a slab in our DFT code, 2 runs (96 to 192 atoms): 89 to 102 s each on 16 vCPUs (AMD EPYC)."]}